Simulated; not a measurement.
{"material": "LaPd", "structure_type": "space group Cmcm", "space_group": "Cmcm (63)", "method": "Plane-wave PAW DFT, on a perfect, fully ordered crystal. r²SCAN, PBEsol and RPBE each relaxed it at 0 K within its space group, and searched its primitive cell for a lower electronic or magnetic state. Each keeps its own lattice. The main method is r²SCAN, whose lattice and moments any further method takes, with no such search. Spin–orbit coupling is left out unless it's named. The values are thermal means at 295 K over the interpolated bands' Fermi surface, of both spins. ρλ is the resistivity times the mean free path if every state has the same path, and at equal specularity and reflection a lower one usually means that walls and grain boundaries cost less. Its mean is that of the mean conductivity. The ballistic conductance is per area of the named plane. Sheets are counted in the double-zone scheme where the space group sticks bands together. A separate HSE06 run did search for a lower state, and the doubts give its result. These values have no lab check of their own.", "conventional_cell_by_method": {"r²SCAN": {"a_A": 3.9721, "b_A": 11.115, "c_A": 4.6434}, "PBEsol": {"a_A": 3.9194, "b_A": 10.9363, "c_A": 4.5794}, "RPBE": {"a_A": 4.0255, "b_A": 11.2743, "c_A": 4.7256}}, "primitive_cell_in_r²SCAN": {"vectors_A": [[1.986, -5.5575, 0.0], [1.986, 5.5575, 0.0], [0.0, 0.0, 4.6434]], "fractional_sites": [["La", 0.8655, 0.1345, 0.25], ["La", 0.1345, 0.8655, 0.75], ["Pd", 0.5879, 0.4121, 0.25], ["Pd", 0.4121, 0.5879, 0.75]]}, "by_method": {"r²SCAN": {"rho_lambda_1e-16_ohm_m2": {"along a": 13.0, "along b": 16.6, "along c": 9.26, "mean": 12.2}, "ballistic_conductance_1e15_S_m2": {"(001)": 0.725, "(100)": 0.551, "(010)": 0.505, "(110)": 0.563, "(101)": 0.674, "(011)": 0.691, "(111)": 0.658, "mean over all planes": 0.613}, "area_of_both_spins_per_A2": 25.0, "mean_speed_1e5_m_s": 5.84, "states_per_eV_and_atom": 0.702}, "PBEsol": {"rho_lambda_1e-16_ohm_m2": {"along a": 12.8, "along b": 16.1, "along c": 9.2, "mean": 12.1}, "ballistic_conductance_1e15_S_m2": {"(001)": 0.733, "(100)": 0.561, "(010)": 0.515, "(110)": 0.571, "(101)": 0.679, "(011)": 0.698, "(111)": 0.664, "mean over all planes": 0.622}, "area_of_both_spins_per_A2": 25.3, "mean_speed_1e5_m_s": 5.68, "states_per_eV_and_atom": 0.701}, "RPBE": {"rho_lambda_1e-16_ohm_m2": {"along a": 13.8, "along b": 17.8, "along c": 9.68, "mean": 12.9}, "ballistic_conductance_1e15_S_m2": {"(001)": 0.691, "(100)": 0.518, "(010)": 0.473, "(110)": 0.532, "(101)": 0.64, "(011)": 0.657, "(111)": 0.624, "mean over all planes": 0.58}, "area_of_both_spins_per_A2": 23.6, "mean_speed_1e5_m_s": 5.4, "states_per_eV_and_atom": 0.745}, "r²SCAN with spin–orbit coupling": {"rho_lambda_1e-16_ohm_m2": {"along a": 13.0, "along b": 17.0, "along c": 9.37, "mean": 12.4}, "ballistic_conductance_1e15_S_m2": {"(001)": 0.716, "(100)": 0.547, "(010)": 0.497, "(110)": 0.559, "(101)": 0.669, "(011)": 0.682, "(111)": 0.653, "mean over all planes": 0.606}, "area_of_both_spins_per_A2": 24.7, "mean_speed_1e5_m_s": 5.77, "states_per_eV_and_atom": 0.703}, "LAK": {"rho_lambda_1e-16_ohm_m2": {"along a": 13.0, "along b": 17.4, "along c": 9.39, "mean": 12.5}, "ballistic_conductance_1e15_S_m2": {"(001)": 0.713, "(100)": 0.543, "(010)": 0.488, "(110)": 0.556, "(101)": 0.669, "(011)": 0.678, "(111)": 0.651, "mean over all planes": 0.602}, "area_of_both_spins_per_A2": 24.5, "mean_speed_1e5_m_s": 5.78, "states_per_eV_and_atom": 0.695}, "TASK": {"rho_lambda_1e-16_ohm_m2": {"along a": 12.7, "along b": 16.6, "along c": 9.07, "mean": 12.0}, "ballistic_conductance_1e15_S_m2": {"(001)": 0.739, "(100)": 0.56, "(010)": 0.509, "(110)": 0.575, "(101)": 0.688, "(011)": 0.703, "(111)": 0.672, "mean over all planes": 0.623}, "area_of_both_spins_per_A2": 25.4, "mean_speed_1e5_m_s": 6.25, "states_per_eV_and_atom": 0.668}, "HSE06": {"rho_lambda_1e-16_ohm_m2": {"along a": 13.7, "along b": 17.9, "along c": 9.66, "mean": 12.9}, "ballistic_conductance_1e15_S_m2": {"(001)": 0.692, "(100)": 0.519, "(010)": 0.474, "(110)": 0.532, "(101)": 0.645, "(011)": 0.657, "(111)": 0.628, "mean over all planes": 0.581}, "area_of_both_spins_per_A2": 23.7, "mean_speed_1e5_m_s": 6.7, "states_per_eV_and_atom": 0.576}}, "mean_rho_lambda": {"range_across_methods_as_percent_of_their_mean": 7.2, "over_copper's_in_the_same_functional": {"r²SCAN": 1.86, "PBEsol": 1.85, "RPBE": 1.87, "r²SCAN with spin–orbit coupling": 1.88, "LAK": 1.89, "TASK": 1.83, "HSE06": 1.96}}, "sheets_in_r²SCAN_at_0_K_with_at_least_1_percent_of_the_area": [{"copies": 1, "form": "open", "percent_of_the_area": 97.0, "mean_speed_1e5_m_s": 5.86}, {"copies": 2, "form": "closed, around electrons", "percent_of_the_area": 3.0, "mean_speed_1e5_m_s": 5.06}], "percent_of_the_projected_states_within_0.1_eV_of_the_Fermi_level_in_r²SCAN": {"La s": 11, "La p": 2, "La d": 64, "La f": 6, "Pd s": 5, "Pd p": 4, "Pd d": 8}, "notes_on_the_results": {"doubts": ["In HSE06 the program warned of a possible lower state, with a gap or unpaired spins, though true metals can get that warning too. A search of the primitive cell found none."]}, "run_times": ["r²SCAN relaxation of the crystal, with a search for lower electronic states, in the DFT code (4 atoms): 101 s on 32 vCPUs (AMD EPYC).", "PBEsol relaxation of the crystal, with a search for lower electronic states, in the DFT code (4 atoms): 119 s on 32 vCPUs (AMD EPYC 9755).", "RPBE relaxation of the crystal, with a search for lower electronic states, in the DFT code (4 atoms): 140 s on 32 vCPUs (Intel Xeon).", "r²SCAN Fermi surface, in the DFT code (4 atoms): 68 s on 16 vCPUs (Intel Xeon Platinum 8259CL).", "PBEsol Fermi surface, in the DFT code (4 atoms): 57 s on 16 vCPUs (Intel Xeon).", "RPBE Fermi surface, in the DFT code (4 atoms): 20 s on 16 vCPUs (Intel Xeon 6975P-C).", "r²SCAN with spin–orbit coupling Fermi surface, in the DFT code (4 atoms): 88 s on 16 vCPUs (Intel Xeon 6975P-C).", "LAK Fermi surface, in the DFT code (4 atoms): 19 s on 16 vCPUs (AMD EPYC).", "TASK Fermi surface, in the DFT code (4 atoms): 36 s on 16 vCPUs (Intel Xeon 6975P-C).", "HSE06 Fermi surface, in the DFT code (4 atoms): 141 s on 16 vCPUs (Intel Xeon Platinum 8259CL).", "HSE06 Fermi surface after a search for lower electronic states, in the DFT code (4 atoms): 271 s on 16 vCPUs (AMD EPYC 9755)."]}